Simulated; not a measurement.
{"formula": "Ba4RhSbO8", "space_group": "Cmmm", "property": "Seebeck coefficient against doping and temperature", "of": {"carriers": "electrons"}, "method": {"name": "Boltzmann equation at a constant relaxation time, on HSE06's bands with spin–orbit coupling, as our own script fitted them to its levels and r²SCAN's", "program": "The DFT code and BoltzTraP2 26.3.1", "known_error": "In our tests on 16 doped crystals with gaps under 1 eV in r²SCAN, it missed 66 measured coefficients by 20 μV/K in the median, and nine in ten by under 70."}, "notes": ["BoltzTraP2 interpolated the bands from 204 k-points that symmetry leaves distinct, and misses further points near the edges by about 1 meV.", "Each mass is that of one parabolic band with as many electrons and the same conductivity or Seebeck coefficient.", "While one sign of carrier conducts, the coefficient depends on how the relaxation time changes with energy, and not on its length. The second set of values has scattering in proportion to the density of states, which in doped crystals missed measurements by more, nearly always falling short, and sometimes had the wrong sign.", "The highest power factor is sought among the dopings of 10¹⁷ to 10²¹ per cm³ that give the coefficient the carriers' own sign, and leave the Fermi level within 0.5 eV of the gap.", "Doping only moves the Fermi level in the static crystal's bands, which is crude at 10²¹ per cm³. Phonon drag and polarons are left out, and whether the crystal can be so doped or so heated isn't calculated."], "caution": "Some of these results are doubtful; see the notes after them.", "structure": {"cell": {"a": 5.76, "b": 13.321, "c": 5.76}, "sites": [["Ba", "4i", 0, 0.3535, 0], ["Ba", "4j", 0, 0.144, 0.5], ["Rh", "2a", 0, 0, 0], ["Sb", "2c", 0.5, 0, 0.5], ["O", "4i", 0, 0.158, 0], ["O", "4j", 0, 0.3509, 0.5], ["O", "8o", 0.2535, 0, 0.2576]], "relaxed_in": "r²SCAN", "starting_structure": "a guess, made by putting other elements into another crystal's structure, and relaxing or resizing it with learned potentials"}, "values": {"net_doping_per_cm3": [1e+18, 1e+19, 1e+20, 1e+21], "seebeck_coefficient_microvolt_per_K": {"300 K": [-554, -356, -159, -24], "600 K": [-614, -416, -218, -47], "900 K": [-649, -451, -252, -69]}, "seebeck_coefficient_with_scattering_by_density_of_states_microvolt_per_K": {"300 K": [-549, -352, -157, -22], "600 K": [-612, -414, -216, -45], "900 K": [-647, -448, -250, -66]}, "seebeck_coefficient_by_axis_microvolt_per_K": {"a": {"300 K": [-555, -357, -160, -23], "600 K": [-614, -416, -218, -47], "900 K": [-649, -451, -252, -69]}, "b": {"300 K": [-516, -319, -131, -14], "600 K": [-583, -385, -190, -29], "900 K": [-619, -421, -224, -45]}, "c": {"300 K": [-554, -356, -159, -24], "600 K": [-614, -416, -218, -47], "900 K": [-649, -451, -252, -69]}}, "conductivity_over_relaxation_time_1e18_per_ohm_m_s": {"300 K": [0.036, 0.36, 3.6, 35], "600 K": [0.036, 0.36, 3.6, 35], "900 K": [0.036, 0.36, 3.6, 35]}, "conductivity_over_relaxation_time_by_axis_1e18_per_ohm_m_s": {"a": {"300 K": [0.052, 0.52, 5.2, 51], "600 K": [0.052, 0.52, 5.2, 50], "900 K": [0.051, 0.51, 5.1, 50]}, "b": {"300 K": [0.00044, 0.0043, 0.036, 0.2], "600 K": [0.00034, 0.0033, 0.031, 0.19], "900 K": [0.00029, 0.0029, 0.027, 0.19]}, "c": {"300 K": [0.056, 0.56, 5.6, 54], "600 K": [0.055, 0.55, 5.5, 54], "900 K": [0.055, 0.55, 5.5, 54]}}, "undoped_seebeck_coefficient_microvolt_per_K": {"900 K": -841}, "undoped_seebeck_coefficient_with_scattering_by_density_of_states_microvolt_per_K": {"900 K": -1073}, "undoped_seebeck_coefficient_by_axis_microvolt_per_K": {"a": {"900 K": -848}, "b": {"900 K": 980}, "c": {"900 K": -913}}, "undoped_conductivity_over_relaxation_time_1e18_per_ohm_m_s": {"900 K": 0.00015}, "undoped_conductivity_over_relaxation_time_by_axis_1e18_per_ohm_m_s": {"a": {"900 K": 0.00021}, "b": {"900 K": 9.6e-06}, "c": {"900 K": 0.00022}}, "undoped_carriers_of_each_sign_per_cm3": {"900 K": 3700000000000000.0}, "fermi_level_above_the_conduction_band_bottom_eV": {"300 K": [-0.11, -0.05, 0.02, 0.3], "600 K": [-0.26, -0.14, -0.01, 0.3], "900 K": [-0.43, -0.25, -0.06, 0.3]}, "conductivity_mass_in_electron_masses": {"300 K": [0.78, 0.78, 0.78, 0.81], "600 K": [0.79, 0.79, 0.79, 0.81], "900 K": [0.79, 0.79, 0.79, 0.81]}, "seebeck_mass_in_electron_masses": {"300 K": [1.6, 1.6, 1.4, 0.78], "600 K": [1.3, 1.3, 1.2, 0.79], "900 K": [1.1, 1.1, 1.1, 0.79]}, "highest_power_factor_over_relaxation_time_1e10_W_per_m_K2_s": {"300 K": 9.1, "600 K": 18, "900 K": 27}, "doping_at_that_power_factor_per_cm3": {"300 K": 9e+19, "600 K": 2e+20, "900 K": 3e+20}, "seebeck_coefficient_at_that_power_factor_microvolt_per_K": {"300 K": -169, "600 K": -169, "900 K": -168}, "gap_of_these_bands_eV": 1.84}, "ground_state": {"method": "r²SCAN", "program": "dft", "energy_above_hull_meV_per_atom": 0, "magnetic_order": "none"}, "notes_on_the_results": {"notes": ["The bands are r²SCAN's, corrected by a fit to HSE06's own levels at 38 k-points. Near the edges the fit misses a point that is left out of it by about 3 meV, on average.", "The bands have a gap of 1.84 eV, against a gap of 0.49 eV in r²SCAN with spin–orbit coupling.", "Within 0.3 eV of their bottom, the conduction bands have minima at the zone-boundary point k = (0.5, 0.5, 0.5) (one valley). Here k is in the reciprocal axes of the conventional cell. Valleys with a barrier of under 15 meV between them count as one.", "The undoped values hang on the gap, and the coefficient above all on the assumption that electrons and holes have the same relaxation time. At 900 K they hold only for a perfect crystal, since a real one's defects can outnumber so few carriers. At 900 K the coefficient can be tens of μV/K off, since the sums count no state over 18 kT from the Fermi level. At 300 and 600 K the gap is too wide for the sums to give them.", "The values without an axis are for grains of all orientations side by side. It can conduct under 5% as well along b as it does at best, so the coefficient there is of little use.", "The remaining notes are on the crystal's structure and ground state.", "In our tests on compounds of Rh, Ir, Pd, Pt or Au with oxygen or a halogen, so narrow a gap in r²SCAN was typically 45 to 65% narrower than HSE06's, which may itself be too wide."]}, "run_times": {"this_property": ["r²SCAN+SOC single point with band energies, 6 runs (14 atoms, 96 k-points): from 8 s (bands at 8 k-points) to 47 s (bands at 75 k-points) on 16 vCPUs, summing to 2.3 min.", "Gaussian-process model of a hybrid's correction to the bands, 3 runs: 2 s each on 4 vCPUs (AMD EPYC), summing to 6 s.", "HSE06+SOC single point with band energies, 2 runs (14 atoms, 3×3×3 k-mesh, light settings): 67 s (bands at 12 k-points) and 2.4 min (bands at 18 k-points) on 16 vCPUs.", "BoltzTraP2, band interpolation and Boltzmann transport (14 atoms, 4 bands, 204 irreducible k-points): 5 s on 4 vCPUs (AMD EPYC).", "BoltzTraP2, band interpolation and search for valleys (14 atoms, 4 bands, 204 irreducible k-points): 3 s on 4 vCPUs (AMD EPYC).", "Together these used 93 vCPU-minutes."]}}